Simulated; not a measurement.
{"film": "amorphous In–Ge oxide (In:Ge = 5:1)", "defect": "an oxygen vacancy", "series": "Oxygen vacancies in amorphous In–Ge oxide (In:Ge = 5:1), from site to site", "method": "Plane-wave PAW DFT in our DFT code, at the one k-point (¼, ¼, ¼) and at the film's own fixed lattice. r²SCAN found the structures, with the middle of a smooth cutoff at 330 eV in the searches and then at 540 eV. HSE06, DD-PBE0 and HISS are single points at those structures, at 510 eV. DD-PBE0 has 1/ε∞ = 0.26 of exact exchange, by the film's calculated ε∞, and HISS is a double range-separated hybrid. An even number of electrons was relaxed without spin, and then tested for a lower magnetic state in r²SCAN, but in the hybrids only at saddles with a narrow gap. \"HSE06, relaxed\" is no single point, but has each structure converged again in HSE06. At each charge DFT relaxed starting structures about the site, and for a full shell that stayed there a learned potential proposed more. The lowest form at the site was taken, which needn't be the lowest in the cell. Where hops were searched, it then settled, step by step, into any lower minimum that it reaches with its electrons kept, either over less than 0.2 eV or, if that minimum is no hop away, by a way no higher than its lowest hop. Values are for the settled form unless they say otherwise. A vacancy lies at that O site of the perfect film which is left over when all O are matched to those by the least movement, so it can move while trapped electrons stay on some of the same metals. An ionised one often settles at another site, and its main level then includes that move. Annealing, which wasn't done, would let an ionised one find lower sites and the glass close up further about it, and so raise its levels. Where no other start held two electrons, some moved metals or an O by 1 to 3 Å to make room for them, and how fast such a form arises is unknown. A hop moves an O or H by over 1.5 Å to another site, or changes what an H is bonded to. It keeps any trapped electrons at every minimum and saddle on its way, and in r²SCAN has a barrier back of at least 0.15 eV. Its barrier is r²SCAN's highest saddle over the start, with no zero-point energy or correction for images. Where it has several, those within 0.1 eV of that one were tested too, and some lower ones, as where its prefactor is large. Its rate adds the waiting time over any of them that lengthens the wait by a quarter or more in some method. An untested one may still be the slowest. A rate is along that one way, and counts no time in any minimum but the start. A hop's end may fall further. A single hop may be undone, so these aren't the activation energies of diffusion. Climbing-image nudged elastic bands (NEBs) ran towards the likeliest neighbouring minima. A saddle was sought at each hump, and any that converged was relaxed down both sides, until saddles, or NEBs with no hump, joined the two ends, or a few rounds had run. The lowest hops found are given, with each sort of end in turn. Rates are from harmonic transition-state theory with quantum modes and no thermal expansion, times Skodje and Truhlar's tunnelling factor for a parabolic barrier. A prefactor is one saddle's rate divided by exp(−barrier/kT), so it includes the zero-point energy, which the barrier leaves out. Every method's rate has r²SCAN's prefactor, in which any other mode within 15 cm⁻¹ of zero counts as 15. The modes are the whole cell's, at the lower cutoff. Structures and charges are r²SCAN's. A metal counts as bonded to O and to H within 2.65 and 2.45 Å for In and 2.35 and 2.1 Å for Ge. A bond to O is broken or made if it passes that by 0.15 Å on both sides. Coordinates are in Å from the O, the vacant site, the H or the middle of two H.", "film's_making": "The film is modelled by 6 cubic and periodic cells of 155 atoms, with no surface and no hydrogen of their own. They're fully oxidised (In at +3, Ge at +4), so no cation dopes them, and they have no carriers. A learned potential cooled each from a melt, at 30 K/ps from 1,900 to 700 K, at no pressure. Its cations began mixed at random, and cells so small can't show whether they would separate. 1 more of this film's cells was dropped for beginning to crystallise. r²SCAN relaxed the cells to zero pressure, though a cube keeps a shear stress, mostly of 1 to 2 GPa, and aged them: it put a vacancy (neutral, and +2) or a proton at each O, or a hydride beside each metal atom, relaxed, undid that and relaxed again, and kept forms that were over 0.04 eV lower with no O–O or metal–metal bond. A wider search can still find lower ones. A sputtered or ALD film isn't made so, and its structure may differ.", "known_errors": "A random sample of defects was repeated, across some tens of amorphous oxides of In or Sn with various other cations. At the same structures, 55 r²SCAN barriers differed in VASP by 0.04 eV (root mean square; 5% of their mean). Against the RPA at the same structures, 227 barriers differed by 14% of their mean in r²SCAN, 8% in HSE06, 7% in DD-PBE0 and 18% in HISS (root mean squares). On average r²SCAN's were 7% lower, and HISS's 7% higher. The following tests are of the same methods in amorphous In–Ga–Zn oxides, and not in this film. At 34 sites r²SCAN's search was repeated with twice the effort and another seed. Of their 50 lowest barriers, 37 stayed within 0.05 eV. The rest moved by a median of 24%, and three several-fold, mostly as the defect began in another form. At the full cutoff and with opposite finite differences, 12 hops' r²SCAN prefactors moved by 0.08 of a decade (root mean square; 20%), but the harmonic approximation itself wasn't tested. Converged again in cells eight times as large, in r²SCAN at the lower cutoff, 61 barriers moved by 0.10 eV (root mean square; 12% of their mean), and most where the defect rearranges the film widely. Nine more had saddles whose filled level lay over r²SCAN's conduction edge or within 0.3 eV of it, and at least four of those ionised. Even with their electrons kept at the defect, the nine fell by 25% on average (17% in HSE06 at those structures), and two by over 75%. ", "lab_check": "Nothing that this method gives for defects in this film has been checked against measurements. Against six measured amorphous oxides with Sn or Mg, HSE06's gaps were on average 31% too narrow, and HISS's and DD-PBE0's 12 and 15% off (root mean squares). What follows is of the same method in oxides of In, Ga and Zn alone. We found no measured barrier or rate that is known to be this defect's, so these values are unchecked. Models of films' anneals and transistors' drift that were built on like calculations have missed their tests against measurements.", "cell": {"atoms": "In50 Ge10 O95", "side_Å": 12.62, "film's_density_g/cm³": 6.45}, "site": "cell 1, site 84 (In4), an O that was chosen at random, apart from its cell's others", "charges": [{"charge": "+2", "start": {"vacant_O_site_in_the_perfect_film,_which_isn't_the_chosen_one": {"its_metals_(and_how_many_O_each_has)": "In at 2.18 Å (5 O), In at 2.18 Å (6 O), In at 2.30 Å (6 O), In at 2.31 Å (6 O)", "Bader_charge_e": -1.28, "electron's_potential_energy_over_the_mean_at_O_eV": 0.08}}, "search": "22 relaxations at neighbouring places, 50 NEBs and 58 saddles", "hops": [{"hop": "the vacancy moves", "saddles_on_the_way": 1, "film's_change": {"furthest_move": "O by 2.69 Å", "move_over_0.5_Å": "5 O and 3 In", "bonds_broken": "7 In–O", "bonds_made": "4 In–O"}, "saddle": {"its_unstable_mode_moves_most": "O", "moving_O's_metals": "In at 2.03 Å (6 O), In at 2.03 Å (4 O), In at 2.37 Å (6 O)", "atoms_within_3.5_Å_of_the_moving_O_xyz": "O 0.00 0.00 0.00; In -0.32 2.00 -0.11; In -1.32 -1.08 1.09; In 1.66 -0.31 -1.65; O 1.37 -1.94 -0.33; O 1.51 1.72 -1.29; In 2.06 -1.00 1.49; O 0.24 -1.52 2.47; O -2.45 1.60 0.06; O -0.41 2.41 2.03; O -1.84 -2.87 0.16; O 0.48 -0.65 -3.40"}, "end": {"metals_about_the_emptied_site": "In4"}, "end_over_the_start_eV": {"r²SCAN": 0.23, "HSE06": 0.17, "DD-PBE0": 0.17, "HISS": 0.14, "HSE06, relaxed": 0.13}, "barrier_eV": {"r²SCAN": 0.97, "HSE06": 0.94, "DD-PBE0": 0.95, "HISS": 0.99, "HSE06, relaxed": 0.88}, "barrier's_range_across_methods": {"eV": 0.12, "percent_of_their_mean": 12}, "notes": ["It has no rates, as the start or the saddle has another imaginary mode, or the saddle none."]}, {"hop": "the vacancy moves", "saddles_on_the_way": 3, "film's_change": {"furthest_move": "O by 1.75 Å", "move_over_0.5_Å": "17 O, 1 Ge and 7 In", "bonds_broken": "17 In–O and 1 Ge–O", "bonds_made": "12 In–O and 1 Ge–O"}, "saddle": {"its_unstable_mode_moves_most": "Ge", "moving_O's_metals": "In at 2.11 Å (5 O), In at 2.22 Å (6 O), In at 2.34 Å (6 O)", "atoms_within_3.5_Å_of_the_moving_O_xyz": "O 0.00 0.00 0.00; In -1.39 0.68 1.44; In -0.66 -2.11 -0.15; In 0.16 0.78 -2.20; Ge 1.72 1.23 1.28; O -1.39 -0.77 -2.19; O 0.28 1.94 1.98; O 2.05 -0.31 2.03; O -0.34 2.66 -1.30; O 2.25 1.94 -0.23; O 0.76 -2.46 -1.72; O -1.18 -1.03 2.70; O 2.07 -0.04 -2.36; O 0.63 -2.87 1.30; O -3.17 0.84 0.24; Ge 2.33 -1.64 -1.78", "imaginary_wavenumber_cm⁻¹": 118}, "end": {"metals_about_the_emptied_site": "In2Ge"}, "end_over_the_start_eV": {"r²SCAN": 0.35, "HSE06": 0.37, "DD-PBE0": 0.37, "HISS": 0.39}, "barrier_eV": {"r²SCAN": 1.13, "HSE06": 1.35, "DD-PBE0": 1.37, "HISS": 1.65, "HSE06, relaxed": 1.36}, "barrier's_range_across_methods": {"eV": 0.52, "percent_of_their_mean": 38}, "zero-point_change_eV": -0.1, "rates": {"100 °C": {"prefactor_THz": 730.0, "log10_of_the_rate_per_second": {"r²SCAN": -0.3, "HSE06": -3.4, "DD-PBE0": -3.7, "HISS": -7.4, "HSE06, relaxed": -3.5}, "range_in_decades": 7.0}, "250 °C": {"prefactor_THz": 510.0, "log10_of_the_rate_per_second": {"r²SCAN": 3.9, "HSE06": 1.7, "DD-PBE0": 1.5, "HISS": -1.2, "HSE06, relaxed": 1.6}, "range_in_decades": 5.0}, "400 °C": {"prefactor_THz": 440.0, "log10_of_the_rate_per_second": {"r²SCAN": 6.2, "HSE06": 4.5, "DD-PBE0": 4.4, "HISS": 2.3, "HSE06, relaxed": 4.5}, "range_in_decades": 3.9}}, "notes": ["At the end, relaxing in HSE06 led to another structure, with a move of 0.9 Å, so that has no value."]}, {"hop": "the vacancy moves", "saddles_on_the_way": 5, "film's_change": {"furthest_move": "O by 2.43 Å", "move_over_0.5_Å": "8 O and 3 In", "bonds_broken": "8 In–O and 1 Ge–O", "bonds_made": "10 In–O"}, "saddle": {"its_unstable_mode_moves_most": "O", "moving_O's_metals": "In at 2.01 Å (6 O), In at 2.05 Å (5 O), In at 2.05 Å (6 O)", "atoms_within_3.5_Å_of_the_moving_O_xyz": "O 0.00 0.00 0.00; In 0.91 1.79 -0.14; In 0.94 -1.15 1.41; In -0.84 -1.16 -1.47; O 0.11 -2.66 0.15; O -2.48 -1.19 0.20; O -1.44 0.66 -2.28; O 1.59 1.00 2.05; O -1.29 2.48 0.40; In -2.59 0.84 0.92; O 2.88 0.90 -0.36; O -1.94 0.41 2.87", "imaginary_wavenumber_cm⁻¹": 46}, "end": {"metals_about_the_emptied_site": "In3"}, "end_over_the_start_eV": {"r²SCAN": 0.03, "HSE06": 0.17, "DD-PBE0": 0.17, "HISS": 0.2, "HSE06, relaxed": 0.17}, "barrier_eV": {"r²SCAN": 1.18, "HSE06": 1.25, "DD-PBE0": 1.25, "HISS": 1.33}, "barrier's_range_across_methods": {"eV": 0.15, "percent_of_their_mean": 12}, "zero-point_change_eV": 0.0, "rates": {"100 °C": {"prefactor_THz": 1.5, "log10_of_the_rate_per_second": {"r²SCAN": -3.7, "HSE06": -4.7, "DD-PBE0": -4.7, "HISS": -5.7}, "range_in_decades": 2.0}, "250 °C": {"prefactor_THz": 1.5, "log10_of_the_rate_per_second": {"r²SCAN": 0.9, "HSE06": 0.2, "DD-PBE0": 0.1, "HISS": -0.6}, "range_in_decades": 1.5}, "400 °C": {"prefactor_THz": 1.5, "log10_of_the_rate_per_second": {"r²SCAN": 3.4, "HSE06": 2.9, "DD-PBE0": 2.8, "HISS": 2.3}, "range_in_decades": 1.1}}, "notes": ["At the saddle, a run in relaxed HSE06 failed."]}]}, {"charge": "0", "start": {"vacant_O_site_in_the_perfect_film": {"its_metals_(and_how_many_O_each_has)": "In at 2.16 Å (5 O), In at 2.16 Å (5 O), In at 2.20 Å (5 O), In at 2.30 Å (6 O)", "Bader_charge_e": -1.3, "electron's_potential_energy_over_the_mean_at_O_eV": -0.15}, "trapped_electrons": {"of_the_highest_filled_level": "In with 4 O has 18% (and gains 0.57 e), In with 4 O has 14% (and gains 0.44 e)", "closest_of_those_metals": "In–In at 2.91 Å, against 3.48 in the perfect film"}}, "search": "14 relaxations at neighbouring places, 14 NEBs and 13 saddles", "ionising": "It can give electrons to the conduction band. In r²SCAN the lowest such way found has its top 0.16 eV over the start. That is only an upper bound, and has no rate, since the band lies well over its true edge at this k-point.", "hops": "None with a converged saddle and its electrons trapped all the way was found within about 3.5 eV, which doesn't show that there is none.", "notes": ["The search went on past any minimum in which its electrons stayed on the same two metals, or in the same lone pair of a Sn, Sb or Ge, and counted that as its own site."]}], "note_on_the_runs": "A run of rough relaxations has up to four, with the time of all and the steps of the longest.", "run_times": ["rough r²SCAN relaxations of a search, in our DFT code, 11 runs (154 atoms): 187 to 1,934 s each on 4 vCPUs (AMD EPYC, Intel Xeon).", "rough r²SCAN bands, with their saddles and descents, in our DFT code, 64 runs (154 atoms): 193 to 5,302 s each on 4 vCPUs (AMD EPYC, Intel Xeon).", "r²SCAN saddle search and single point, in our DFT code, 3 runs (154 atoms): 267 to 785 s each on 8 vCPUs (AMD EPYC, Intel Xeon).", "single points in HSE06, DD-PBE0, HISS, with the search for lower states, in our DFT code, 6 runs (154 atoms): 35 to 46 s each on one H100.", "HSE06 saddle search and single point, in our DFT code, 2 runs (154 atoms): 29 to 34 s each on one H100.", "r²SCAN relaxation and single point, in our DFT code, 4 runs (154 atoms): 147 to 655 s each on 8 vCPUs (AMD EPYC, Intel Xeon).", "HSE06 relaxation and single point, in our DFT code, 3 runs (154 atoms): 22 to 23 s each on one H100.", "the whole cell's rough r²SCAN force constants, by finite differences, in our DFT code, 4 runs (154 atoms): 141 to 161 s each on one H100."]}